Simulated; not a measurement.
{"formula": "Ba2Zn5In3", "space_group": "P-4m2", "property": "magnetic ground state among collinear orders", "method": {"name": "r²SCAN", "program": "dft", "known_error": "On metals with no moment on V to Ni or in an f shell in our tests, it told rightly whether a magnet has a net moment or is an antiferromagnet in 4 of 7, gave moments to 7 of 18 that have no magnetic order, and made weak magnets' moments several times too large. Its competing phases and elements may have used any of our builds. Put on one zero, their energies agreed within 0.13 meV per atom in nine of ten, but about one magnetic run in fifty ended in another state."}, "notes": ["The moments are spins alone, and a site's is that within a sphere whose radius is about 0.4 of its atom's shortest bond.", "A label such as Zn1 counts that element's sites, in the structure's order.", "The polarisation is averaged over about 0.1 eV."], "caution": "Some of these results are doubtful; see the notes after them.", "structure": {"cell": {"a": 4.742, "c": 11.007}, "sites": [["Ba", "2g", 0, 0.5, 0.2347], ["Zn", "1a", 0, 0, 0], ["Zn", "1b", 0.5, 0.5, 0], ["Zn", "1c", 0.5, 0.5, 0.5], ["Zn", "2g", 0, 0.5, 0.9012], ["In", "1d", 0, 0, 0.5], ["In", "2g", 0, 0.5, 0.6513]], "relaxed_in": "r²SCAN", "starting_structure": "a guess, made by putting other elements into a known structure and scaling its cell"}, "values": {"magnetic_order": "ferromagnetic", "kind_of_order_is_decided_in_this_method": false, "net_moment_μB_per_formula_unit": 0.59, "magnetisation_T": 0.028, "site_moments_μB": {"Ba": 0.04, "Zn1": 0.03}, "spin_polarisation_at_fermi_level_percent": 2, "list_of_orders": [{"order": "parallel spins", "energy_meV_per_magnetic_atom": -2.6}, {"order": "no moments", "energy_meV_per_magnetic_atom": 0}]}, "ground_state": {"method": "r²SCAN", "program": "dft", "energy_above_hull_meV_per_atom": 99}, "notes_on_the_results": {"notes": ["By their coarse meshes of k-points, the list's energies can be several meV off.", "The magnetic order is undecided, since no order with opposed spins was tried. The values are for parallel spins. DFT often gives a metal weak moments that the real one lacks, so this one's may not be real.", "This is the lowest state found from two collinear starts. The list's distances and energies, per magnetic atom, are from rougher runs with fewer k-points, on the structure relaxed from parallel spins. With the full k-points, and relaxed only where that promised a gain, the best other state lies 2.7 meV per magnetic atom higher. Most of the moment lies outside the spheres of the atoms that count as magnetic, so these energies aren't couplings between those atoms' spins. The atoms that count as magnetic here are 4/5 of the Zn."]}}